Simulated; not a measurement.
{"material": "P4/nmm LaOCl(001) on C2/m Gd₃BiO₃(100)", "family": "junctions of semiconductors and insulators", "design": {"substrate": "Gd3BiO3", "film": "LaOCl", "fit": 1}, "method": "One abrupt interface between two stoichiometric slabs in vacuum, at 0 K, with the film strained to the substrate. Indices are on the axes of each space group's standard setting. Each crystal was relaxed beforehand in r²SCAN+rVV10 in VASP. The learned potential PET-MAD ranked its faces and endings, and with D3 chose the arrangement, and but for magnetic metals and some other magnets set the film's thinning and inner displacements and each slab's far face, which DFT holds as they are. r²SCAN+rVV10 in our DFT code (PAW, 480 eV, dipole correction) relaxed up to 6 Å on each side of the interface, and the same atoms of each slab alone, for up to three pairs of endings. The values are those of the pair with the highest work of separation less the cost of its two cuts, which is the potential's less what the bare slabs gain in DFT. Band edges are those of the unstrained bulk crystals in HSE06, plus any spin–orbit shift from r²SCAN in VASP, lined up by the atoms' potentials in each slab's middle, and followed to the interface along any field there.", "check_against_measurements": {"summary": "The valence offsets were compared with published measurements on 103 pairs, whatever face was measured, and the conduction offsets on 40, many of them derived from measured gaps. They were 0.91 and 0.93 eV off (root mean square). Half of the valence offsets were within 0.38 eV, but 19 missed by over 1 eV, and the worst by 3.9 eV. Sorted afterwards, those with a face that is said to be made neutral by a partly filled plane, or with a warning of a field, did no better than predicting no change, and those with a gap of over 6 eV were about 1.2 eV off. The work and the dipole are unchecked. About a fifth of the library was added after this comparison: most of its magnets, ordered alloys and semimetals, every crystal of over 24 atoms, and those with Pr, Nd or a noble gas.", "properties": {"valence offset": {"bar": "missed, with a mean error in a change of 0.92 eV, against a bar of 0.35 and 1.76 for predicting no change", "least_change_taken_as_resolved": "0.95 eV"}, "conduction offset": {"bar": "missed, with a mean error in a change of 0.70 eV, against a bar of 0.35 and 1.42 for predicting no change", "least_change_taken_as_resolved": "0.95 eV"}}}, "known_limit": "Where our DFT code holds a lanthanide's 4f shell in the core, it uses pslibrary's PAW files with an added f projector. That projector was set by agreement with VASP, so a repeat in VASP isn't wholly independent.", "warnings": ["Spin–orbit coupling may close or invert Gd₃BiO₃'s gap, which these edges don't allow for, so they may be out by a few tenths of an eV.", "The 4f electrons of Gd are held in the core, as for a trivalent atom, by pslibrary's PAW files with an added f projector that was set by agreement with VASP.", "Nothing tests how far the two crystals would react in time, or whether this interface could be grown. Other faces, endings or oxygen contents can give very different values."], "caution": "Some of these results are doubtful; see the notes after them.", "substrate": {"formula": "Gd3BiO3", "space_group": "C2/m", "lattice_lengths_A": [13.196, 3.935, 11.794], "face": "(100)", "cells_in_the_ending": 1, "outer_planes_before_relaxing": "O, Gd₂Bi at 0.7 Å, GdO at 1.1 Å, O at 1.5 Å", "on_the_relaxed_bare_face": "each element's outermost atom lies at a depth of 0.0 Å for O, 0.4 Å for Bi and 0.7 Å for Gd", "hse06_gap_eV": 0.62, "r2scan_rvv10_gap_without_spin_orbit_coupling_eV": 0.48, "spin_orbit_coupling_included": true, "bare_ionisation_energy_eV": 2.57, "bare_electron_affinity_eV": 1.95}, "film": {"formula": "LaOCl", "space_group": "P4/nmm", "lattice_lengths_A": [4.099, 4.099, 6.889], "face": "(001)", "cells_in_the_ending": 1, "outer_planes_before_relaxing": "Cl, La at 1.3 Å, O₂ at 2.5 Å", "on_the_relaxed_bare_face": "each element's outermost atom lies at a depth of 0.0 Å for Cl, 1.5 Å for La and 2.8 Å for O", "note": "The lattice lengths are the unstrained crystal's, and the bare levels the strained film's.", "hse06_gap_eV": 5.6, "r2scan_rvv10_gap_without_spin_orbit_coupling_eV": 4.47, "spin_orbit_coupling_included": true, "bare_ionisation_energy_eV": 7.99, "bare_electron_affinity_eV": 2.39}, "fit": "3 cells of LaOCl(001) on 1 of Gd₃BiO₃(100), with [100] along [010], in 46.4 Å² and 110 atoms; the film is strained by −4.0% and −4.1% in the plane and +4.9% along its normal", "values": {"valence_offset_eV": -5.19, "conduction_offset_eV": -0.21, "work_of_separation_J_per_m2": 0.48, "shortest_distance_across_A": 2.86, "interface_dipole_eV": 0.23, "alignment": "staggered (type II), with the lower conduction edge in LaOCl and the higher valence edge in Gd₃BiO₃"}, "standard_errors": {}, "definitions": {"valence_offset_eV": "The film's valence edge less the substrate's.", "conduction_offset_eV": "The film's conduction edge less the substrate's.", "work_of_separation_J_per_m2": "The energy to part the interface into two relaxed slabs, with the film still strained.", "shortest_distance_across_A": "The shortest distance between an atom of the substrate and one of the film.", "interface_dipole_eV": "How far joining raises the film's levels against the substrate's, from where a common vacuum level puts them."}, "search": ["the learned potential PET-MAD, with D3's dispersion, relaxed 32 placings, and has a work of separation of 0.71 J/m² for this one", "Gd₃BiO₃ ends, before relaxing and in one cell of its face, in O, Gd₂Bi at 0.7 Å, GdO at 1.1 Å, O at 1.5 Å", "LaOCl ends, before relaxing and in one cell of its face, in Cl, La at 1.3 Å, O₂ at 2.5 Å", "the potential has no spin, and was given Y in place of Gd"], "other_endings": [], "bonding": "shortest distance across 2.86 Å (Cl–O, the film's atom first); contacts within 1.17 times their covalent radii and 0.7 Å of both atoms' shortest: Cl–Gd 6.5 per nm² at 2.93–3.14 Å, La–Bi 2.2 per nm² at 3.95 Å", "structure": {"cell_A": [[3.935, 0.0, 0.0], [0.0, 11.794, 0.0], [0.0, 0.0, 57.6]], "symbols": "O Bi Gd Gd Gd O O O O Gd Gd Gd Bi O O Bi Gd Gd Gd O O O O Gd Gd Gd Bi O O Bi Gd Gd Gd O O O O Gd Gd Gd Bi O O Bi Gd Gd Gd O O O O Gd Gd Gd Bi O Cl La O O La Cl Cl La O O La Cl Cl La O O La Cl Cl La O O La Cl Cl La O O La Cl Cl La O O La Cl Cl La O O La Cl Cl La O O La Cl Cl La O O La Cl", "substrate_atoms": 56, "positions_from_the_learned_potential_A": [[3.93, 2.96, 7.09], [1.96, 8.06, 7.31], [3.93, 5.14, 7.72], [3.93, 10.63, 7.77], [1.97, 2.32, 7.9], [1.96, 11.75, 8.05], [1.97, 4.48, 8.42], [3.93, 5.83, 9.82], [3.93, 10.35, 9.98], [3.93, 7.99, 10.13], [1.96, 11.49, 10.46], [1.97, 5.07, 10.61], [0.0, 2.2, 10.59], [1.97, 7.56, 11.19], [1.97, 11.38, 12.66], [3.93, 4.95, 13.32], [1.97, 2.1, 13.34], [1.97, 7.51, 13.43], [0.0, 10.92, 13.7], [3.93, 8.6, 13.79], [0.0, 1.31, 14.12], [1.97, 2.69, 15.53], [1.97, 7.19, 15.86], [1.97, 4.87, 15.95], [3.93, 8.28, 16.23], [3.93, 1.89, 16.32], [1.97, 10.84, 16.33], [0.0, 4.41, 16.99], [3.93, 8.22, 18.45], [1.97, 1.79, 19.11], [0.0, 10.74, 19.13], [0.0, 4.35, 19.22], [1.97, 7.76, 19.49], [1.97, 5.45, 19.58], [1.97, 9.94, 19.92], [3.93, 11.33, 21.32], [0.0, 4.03, 21.66], [0.0, 1.71, 21.75], [1.97, 5.12, 22.02], [1.97, 10.53, 22.11], [0.0, 7.68, 22.13], [1.97, 1.25, 22.79], [1.99, 5.04, 24.23], [3.93, 10.41, 24.86], [2.03, 7.53, 24.86], [1.94, 1.14, 25.02], [0.04, 4.6, 25.29], [3.89, 2.27, 25.49], [0.06, 6.76, 25.59], [2.08, 8.11, 27.02], [1.92, 0.86, 27.41], [2.13, 10.26, 27.67], [3.89, 1.97, 27.75], [0.11, 7.41, 27.73], [1.75, 4.57, 28.03], [0.19, 9.54, 28.34], [1.24, 8.81, 50.51], [3.2, 6.85, 49.03], [3.21, 8.81, 47.75], [1.24, 6.85, 47.75], [1.24, 8.81, 46.46], [3.2, 6.85, 45.06], [1.24, 8.81, 43.18], [3.2, 6.85, 41.79], [3.2, 8.81, 40.5], [1.24, 6.85, 40.51], [1.23, 8.81, 39.22], [3.2, 6.85, 37.83], [1.24, 8.81, 35.95], [3.21, 6.83, 34.52], [3.19, 8.81, 33.28], [1.25, 6.83, 33.2], [1.22, 8.86, 32.03], [3.28, 7.01, 30.48], [1.24, 4.88, 50.51], [3.2, 2.91, 49.03], [3.21, 4.88, 47.75], [1.24, 2.91, 47.75], [1.24, 4.88, 46.46], [3.2, 2.91, 45.06], [1.24, 4.88, 43.18], [3.2, 2.91, 41.79], [3.2, 4.88, 40.5], [1.24, 2.91, 40.51], [1.23, 4.88, 39.22], [3.2, 2.91, 37.83], [1.24, 4.88, 35.95], [3.21, 2.96, 34.61], [3.22, 4.88, 33.15], [1.25, 2.96, 33.29], [1.26, 4.86, 31.92], [3.35, 2.58, 30.53], [1.24, 0.95, 50.51], [3.2, 10.78, 49.03], [3.21, 0.95, 47.75], [1.24, 10.78, 47.75], [1.24, 0.95, 46.46], [3.2, 10.78, 45.06], [1.24, 0.95, 43.18], [3.2, 10.78, 41.79], [3.2, 0.95, 40.5], [1.24, 10.78, 40.51], [1.23, 0.95, 39.22], [3.2, 10.78, 37.83], [1.24, 0.95, 35.95], [3.19, 10.76, 34.68], [3.2, 0.95, 33.41], [1.22, 10.75, 33.37], [1.23, 0.93, 32.17], [2.91, 10.95, 30.53]], "relaxed_positions_A": [[3.93, 2.96, 7.09], [1.96, 8.06, 7.31], [3.93, 5.14, 7.72], [3.93, 10.63, 7.77], [1.97, 2.32, 7.9], [1.96, 11.75, 8.05], [1.97, 4.48, 8.42], [3.93, 5.83, 9.82], [3.93, 10.35, 9.98], [3.93, 7.99, 10.13], [1.96, 11.49, 10.46], [1.97, 5.07, 10.61], [0.0, 2.2, 10.59], [1.97, 7.56, 11.19], [1.97, 11.38, 12.66], [3.93, 4.95, 13.32], [1.97, 2.1, 13.34], [1.97, 7.51, 13.43], [0.0, 10.92, 13.7], [3.93, 8.6, 13.79], [0.0, 1.31, 14.12], [1.97, 2.69, 15.53], [1.97, 7.19, 15.86], [1.97, 4.87, 15.95], [3.93, 8.28, 16.23], [3.93, 1.89, 16.32], [1.97, 10.84, 16.33], [0.0, 4.41, 16.99], [3.93, 8.22, 18.45], [1.97, 1.79, 19.11], [0.0, 10.74, 19.13], [0.0, 4.35, 19.22], [1.97, 7.76, 19.49], [1.97, 5.45, 19.58], [1.97, 9.94, 19.92], [3.93, 11.33, 21.32], [0.0, 4.03, 21.66], [0.0, 1.71, 21.75], [1.97, 5.12, 22.02], [1.97, 10.53, 22.11], [0.0, 7.68, 22.13], [1.97, 1.25, 22.79], [1.98, 5.03, 24.23], [3.97, 10.4, 24.93], [2.02, 7.6, 24.86], [1.96, 1.1, 25.06], [0.02, 4.6, 25.3], [3.92, 2.25, 25.53], [0.05, 6.78, 25.61], [2.07, 8.12, 27.05], [1.94, 0.87, 27.5], [2.13, 10.26, 27.71], [3.91, 2.05, 27.78], [0.1, 7.35, 27.78], [1.88, 4.59, 27.99], [0.2, 9.51, 28.49], [1.19, 8.85, 50.54], [3.16, 6.88, 49.07], [3.17, 8.85, 47.78], [1.2, 6.88, 47.79], [1.2, 8.85, 46.5], [3.16, 6.88, 45.1], [1.19, 8.85, 43.21], [3.16, 6.88, 41.83], [3.16, 8.85, 40.54], [1.19, 6.88, 40.54], [1.19, 8.85, 39.25], [3.16, 6.88, 37.87], [1.19, 8.85, 35.98], [3.16, 6.86, 34.49], [3.14, 8.85, 33.3], [1.2, 6.87, 33.21], [1.16, 8.9, 32.02], [3.18, 7.04, 30.57], [1.19, 4.92, 50.54], [3.16, 2.95, 49.07], [3.17, 4.92, 47.78], [1.2, 2.95, 47.79], [1.2, 4.92, 46.5], [3.16, 2.95, 45.1], [1.19, 4.92, 43.21], [3.16, 2.95, 41.83], [3.16, 4.92, 40.54], [1.19, 2.95, 40.54], [1.19, 4.92, 39.25], [3.16, 2.95, 37.87], [1.19, 4.92, 35.98], [3.17, 3.0, 34.59], [3.18, 4.91, 33.15], [1.21, 2.99, 33.31], [1.22, 4.89, 31.87], [3.3, 2.64, 30.63], [1.19, 0.99, 50.54], [3.16, 10.81, 49.07], [3.17, 0.99, 47.78], [1.2, 10.81, 47.79], [1.2, 0.99, 46.5], [3.16, 10.81, 45.1], [1.19, 0.98, 43.21], [3.16, 10.81, 41.83], [3.16, 0.98, 40.54], [1.19, 10.81, 40.54], [1.19, 0.98, 39.25], [3.16, 10.81, 37.87], [1.19, 0.98, 35.98], [3.15, 10.79, 34.69], [3.16, 0.98, 33.45], [1.17, 10.79, 33.4], [1.2, 0.96, 32.18], [2.97, 10.97, 30.65]], "largest_force_eV_per_A": 0.074}, "notes_on_the_results": {"warnings": ["The slab of Gd₃BiO₃ carries a field, by which its levels are put 0.30 eV higher at the interface than in its middle. The values are less sure for that.", "In the slab of LaOCl, the elements' potentials have shifted from the bulk's by amounts that differ by 0.33 eV, and their mean places its edges."]}, "run_times": ["structure search with the learned potential PET-MAD and D3 (110 atoms): 179 s on 16 vCPUs (AMD EPYC).", "r²SCAN+rVV10 potentials and edges of a bulk crystal in our DFT code (14 atoms): 13 s on 16 vCPUs (Intel Xeon).", "HSE06 band edges of a bulk crystal in our DFT code (14 atoms): 165 s on 16 vCPUs (Intel Xeon).", "r²SCAN+rVV10 potentials and edges of a bulk crystal in our DFT code (6 atoms): 6 s on 16 vCPUs (AMD EPYC).", "HSE06 band edges of a bulk crystal in our DFT code (6 atoms): 8 s on 16 vCPUs (AMD EPYC).", "r²SCAN+rVV10 relaxation of a slab in our DFT code, 2 runs (56 to 110 atoms): 547 to 2,557 s each on 16 vCPUs (Intel Xeon).", "r²SCAN+rVV10 single point of a slab in our DFT code, 2 runs (56 to 110 atoms): 124 to 1,843 s each on 16 vCPUs (AMD EPYC, Intel Xeon).", "r²SCAN+rVV10 relaxation of a slab in our DFT code (54 atoms): 42 s on 16 vCPUs (Intel Xeon).", "r²SCAN+rVV10 single point of a slab in our DFT code (54 atoms): 25 s on 16 vCPUs (AMD EPYC)."]}